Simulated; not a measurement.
{"formula": "BiCmO3", "space_group": "C2/m", "property": "magnetic ground state among collinear orders", "method": {"name": "r²SCAN", "program": "dft", "known_error": "On compounds of Ce, Yb and the actinides in our tests, it told rightly whether a magnet has a net moment or is an antiferromagnet in 29 of 41, and gave moments to 30 of 43 that have no magnetic order."}, "notes": ["The moments are spins alone, and a site's is that within a sphere whose radius is about 0.4 of its atom's shortest bond.", "The values with spin–orbit coupling rest on a further run, with no atom moved and the spins started along c. All the others leave it out.", "Nearly all the compounds of Cm from which the hull is built are copies of like elements' compounds, so a missing competing phase is likelier than usual.", "The gap in r²SCAN is typically 20 to 30% too narrow, by our tests.", "With spin–orbit coupling a gap in r²SCAN is usually too narrow, so it needn't be nearer the real one than the gap without."], "caution": "Some of these results are doubtful; see the notes after them.", "structure": {"cell": {"a": 13.807, "b": 3.776, "c": 6.861, "beta": 118.7}, "sites": [["Bi", "4i", 0.1182, 0, 0.4568], ["Cm", "4i", 0.3668, 0, 0.029], ["O", "4i", 0.0615, 0, 0.7148], ["O", "4i", 0.2403, 0, 0.1724], ["O", "4i", 0.4261, 0, 0.752]], "relaxed_in": "r²SCAN", "starting_structure": "a guess, made by putting other elements into another crystal's structure, with its cell estimated from like compounds, by learned potentials and a fit to DFT's volumes"}, "values": {"magnetic_order": "antiferromagnetic", "kind_of_order_is_decided_in_this_method": true, "net_moment_μB_per_formula_unit": 0.0, "site_moments_μB": {"Cm": [6.41, -6.41]}, "with_spin_orbit": {"sizes_of_spin_moments_μB": {"Cm": 6.23}}, "without_it_on_the_same_k_points": {"sizes_of_spin_moments_μB": {"Cm": 6.41}}, "list_of_orders": [{"order": "the ground state's order (spins opposed in all of the Cm–Cm pairs at 3.59 Å, all at 3.88 Å and all at 5.70 Å)", "energy_meV_per_magnetic_atom": -19.5}, {"order": "spins opposed in all of the Cm–Cm pairs at 3.59 Å, all at 3.88 Å and none at 5.70 Å", "energy_meV_per_magnetic_atom": -19.3}, {"order": "spins opposed in half of the Cm–Cm pairs at 3.59 Å, all at 3.88 Å and all at 5.70 Å", "energy_meV_per_magnetic_atom": -17.2}, {"order": "spins opposed in all of the Cm–Cm pairs at 3.59 Å, none at 3.88 Å and none at 5.70 Å", "energy_meV_per_magnetic_atom": -17.0}, {"order": "parallel spins", "energy_meV_per_magnetic_atom": 0}]}, "ground_state": {"method": "r²SCAN", "program": "dft", "energy_above_hull_meV_per_atom": 0}, "notes_on_the_results": {"notes": ["By their coarse meshes of k-points, the list's energies can be several meV off.", "Spins are opposed in all of the Cm–Cm pairs at 3.59 Å and in none at 3.78 Å. The spins form alternating (100) layers, 2.8 to 3.2 Å apart.", "This is the lowest state found from 12 collinear starts. The list's distances and energies, per Cm, are from rougher runs with fewer k-points, on the structure relaxed from parallel spins. With the full k-points, and relaxed only where that promised a gain, this state lies 19.5 meV per Cm below parallel spins. Relaxing this order promised next to no gain, so its structure is the one to which the parallel start relaxed. In rougher runs, whose k-points may differ, another magnetic order lies only 0.2 meV per Cm above the one that is given, and has a gap in r²SCAN that is about 0.5 eV narrower. The list leaves out further states, from −16.9 up."]}}